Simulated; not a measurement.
{"formula": "FrAuS2", "space_group": "Cmcm", "property": "Bader charges", "method": {"name": "r²SCAN+rVV10, with Bader's analysis of the density", "program": "our DFT code", "known_error": "In our tests on over 100 crystals, our DFT code's and VASP's mean charges of an element differed by 0.01 e in the median, and by about 0.3 e at most, in perchlorates, where our DFT code's match a calculation with all the electrons."}, "notes": ["A Bader charge is not an oxidation state: in a salt it's usually smaller, and in an alloy it also counts how the atoms share the space.", "Our own script averages the atoms' charges, and gives any maximum of the density on a bond between two like atoms of a non-metal or metalloid to those atoms.", "The values leave out spin–orbit coupling.", "The remaining notes are on the crystal's structure and ground state.", "Nearly all the compounds of Fr from which the hull is built are copies of like elements' compounds, so a missing competing phase is likelier than usual.", "The gap in r²SCAN+rVV10 is typically 20 to 30% too narrow, by our tests."], "values": {"mean_charges_e": {"Fr": 0.85, "Au": 0.34, "S": -0.6}, "mean_basin_volumes_Å3": {"Fr": 44.3, "Au": 24.6, "S": 31.7}}, "structure": {"cell": {"a": 6.309, "b": 13.796, "c": 7.014}, "sites": [["Fr", "4c", 0, 0.1636, 0.25], ["Au", "4c", 0, 0.4983, 0.25], ["S", "8f", 0, 0.3861, 0.5024]], "relaxed_in": "r²SCAN+rVV10", "starting_structure": "a guess, made by putting other elements into another crystal's structure, with its cell estimated from like compounds, by learned potentials and a fit to DFT's volumes"}, "ground_state": {"method": "r²SCAN+rVV10", "program": "our DFT code", "energy_above_hull_meV_per_atom": 39, "magnetic_order": "none"}, "notes_on_the_results": {"notes": ["The basins leave out 13% of the cell, where the density is under 0.001 electrons per bohr³."]}, "run_times": {"this_property": ["Our DFT code, r²SCAN+rVV10 single point with Bader charges (8 atoms, 144 k-points): 68 s on 4 vCPUs (Intel Xeon)."]}}